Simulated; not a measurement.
{"material": "Pca2₁ HfO₂(110) on Ia-3 Sc₂O₃(110)", "family": "junctions of semiconductors and insulators", "design": {"substrate": "Sc2O3", "film": "HfO2 Pca2_1", "fit": 1}, "method": "One abrupt interface between two stoichiometric slabs in vacuum, at 0 K, with the film strained to the substrate. Indices are on the axes of each space group's standard setting. Each crystal was relaxed beforehand in r²SCAN+rVV10 in VASP. The learned potential PET-MAD ranked its faces and endings, and with D3 chose the arrangement, and but for magnetic metals and some other magnets set the film's thinning and inner displacements and each slab's far face, which DFT holds as they are. r²SCAN+rVV10 in our DFT code (PAW, 480 eV, dipole correction) relaxed up to 6 Å on each side of the interface, and the same atoms of each slab alone, for up to three pairs of endings. The values are those of the pair with the highest work of separation less the cost of its two cuts, which is the potential's less what the bare slabs gain in DFT. Band edges are those of the unstrained bulk crystals in HSE06, plus any spin–orbit shift from r²SCAN in VASP, lined up by the atoms' potentials in each slab's middle, and followed to the interface along any field there.", "check_against_measurements": {"summary": "The valence offsets were compared with published measurements on 103 pairs, whatever face was measured, and the conduction offsets on 40, many of them derived from measured gaps. They were 0.91 and 0.93 eV off (root mean square). Half of the valence offsets were within 0.38 eV, but 19 missed by over 1 eV, and the worst by 3.9 eV. Sorted afterwards, those with a face that is said to be made neutral by a partly filled plane, or with a warning of a field, did no better than predicting no change, and those with a gap of over 6 eV were about 1.2 eV off. The work and the dipole are unchecked. About a fifth of the library was added after this comparison: most of its magnets, ordered alloys and semimetals, every crystal of over 24 atoms, and those with Pr, Nd or a noble gas.", "properties": {"valence offset": {"bar": "missed, with a mean error in a change of 0.92 eV, against a bar of 0.35 and 1.76 for predicting no change", "least_change_taken_as_resolved": "0.95 eV"}, "conduction offset": {"bar": "missed, with a mean error in a change of 0.70 eV, against a bar of 0.35 and 1.42 for predicting no change", "least_change_taken_as_resolved": "0.95 eV"}}}, "warnings": ["Only those faces of Sc₂O₃ that have small cells were tried, so it may have one of lower energy.", "Nothing tests how far the two crystals would react in time, or whether this interface could be grown. Other faces, endings or oxygen contents can give very different values."], "substrate": {"formula": "Sc2O3", "space_group": "Ia-3", "lattice_lengths_A": [9.841, 9.841, 9.841], "face": "(110)", "cells_in_the_ending": 1, "outer_planes_before_relaxing": "ScO₃, Sc₃O₂ at 0.4 Å, O at 0.6 Å, Sc₃O₃ at 2.0 Å", "on_the_relaxed_bare_face": "each element's outermost atom lies at a depth of 0.0 Å for O and 0.3 Å for Sc", "hse06_gap_eV": 5.69, "r2scan_rvv10_gap_without_spin_orbit_coupling_eV": 4.42, "spin_orbit_coupling_included": false, "bare_ionisation_energy_eV": 6.65, "bare_electron_affinity_eV": 0.97}, "film": {"formula": "HfO2", "space_group": "Pca2_1", "lattice_lengths_A": [5.223, 5.015, 5.037], "face": "(110)", "cells_in_the_ending": 1, "outer_planes_before_relaxing": "HfO₃, Hf at 0.4 Å, O at 0.9 Å, O at 1.3 Å", "on_the_relaxed_bare_face": "each element's outermost atom lies at a depth of 0.0 Å for O and 0.8 Å for Hf", "note": "The lattice lengths are the unstrained crystal's, and the bare levels the strained film's.", "hse06_gap_eV": 6.04, "r2scan_rvv10_gap_without_spin_orbit_coupling_eV": 4.95, "spin_orbit_coupling_included": true, "bare_ionisation_energy_eV": 7.77, "bare_electron_affinity_eV": 1.73}, "fit": "2 cells of HfO₂(110) on 1 of Sc₂O₃(110), with [1-1-1] along [1-1-1], in 68.5 Å² and 240 atoms; the film is strained by −2.3% and −3.9% in the plane and +2.6% along its normal", "values": {"valence_offset_eV": 0.35, "conduction_offset_eV": 0.7, "work_of_separation_J_per_m2": 3.44, "shortest_distance_across_A": 1.94, "interface_dipole_eV": 1.47, "alignment": "staggered (type II), with the lower conduction edge in Sc₂O₃ and the higher valence edge in HfO₂"}, "standard_errors": {"work_of_separation_J_per_m2": 0.13, "valence_offset_eV": 0.13, "conduction_offset_eV": 0.13, "interface_dipole_eV": 0.41, "shortest_distance_across_A": 0.04}, "definitions": {"valence_offset_eV": "The film's valence edge less the substrate's.", "conduction_offset_eV": "The film's conduction edge less the substrate's.", "work_of_separation_J_per_m2": "The energy to part the interface into two relaxed slabs, with the film still strained.", "shortest_distance_across_A": "The shortest distance between an atom of the substrate and one of the film.", "interface_dipole_eV": "How far joining raises the film's levels against the substrate's, from where a common vacuum level puts them.", "standard_errors": "Rough allowances for tied endings, a field in a slab, charge in r²SCAN's bands or a semimetal's gap on the k-mesh. They aren't statistical, and leave out the method's own error."}, "search": ["the learned potential PET-MAD, with D3's dispersion, relaxed 128 placings of 4 pairs of endings, and has a work of separation of 3.48 J/m² for this one", "Sc₂O₃ ends, before relaxing and in one cell of its face, in ScO₃, Sc₃O₂ at 0.4 Å, O at 0.6 Å, Sc₃O₃ at 2.0 Å", "HfO₂ ends, before relaxing and in one cell of its face, in HfO₃, Hf at 0.4 Å, O at 0.9 Å, O at 1.3 Å"], "other_endings": ["in the same DFT with Sc₂O₃ ending in Sc₃O₃, ScO₃ at 0.4 Å, ScO₃ at 1.8 Å, Sc₃O₂ at 2.1 Å and HfO₂ ending in O, Hf₂O at 0.6 Å, O₂ at 0.9 Å, HfO₃ at 2.4 Å, which ranks 0.01 J/m² behind: valence offset +0.12 eV, conduction offset +0.48 eV, dipole +0.84 eV and work of separation 3.23 J/m², with a bare ionisation energy of 6.50 eV for Sc₂O₃, a bare ionisation energy of 7.22 eV for HfO₂ and O–Sc nearest across (its joined cell's furthest atom, of O, moved 0.57 Å)", "in the same DFT with HfO₂ ending in O, Hf₂O at 0.6 Å, O₂ at 0.9 Å, HfO₃ at 2.4 Å, which ranks 0.07 J/m² behind: valence offset +0.08 eV, conduction offset +0.44 eV, dipole +0.65 eV and work of separation 3.18 J/m², with a bare ionisation energy of 7.22 eV for HfO₂ and O–Sc nearest across (its joined cell's furthest atom, of O, moved 0.66 Å)", "another pair of endings ties with the first, in this ranking or in the potential's alone, so its values could have come first"], "bonding": "shortest distance across 1.94 Å (O–Sc, the film's atom first); contacts within 1.17 times their covalent radii and 0.7 Å of both atoms' shortest: O–Sc 10.2 per nm² at 1.94–2.24 Å, Hf–O 8.8 per nm² at 2.08–2.23 Å", "structure": {"cell_A": [[8.523, 0.0, 0.0], [-2.841, 8.035, 0.0], [0.0, 0.0, 51.2]], "symbols": "Sc O O O Sc Sc O O O Sc O Sc O O Sc Sc O Sc O O Sc O O O Sc Sc O O O Sc O Sc O O Sc Sc O Sc O O Sc O O O Sc Sc O O O Sc O Sc O O Sc Sc O Sc O O Sc O O O Sc Sc O O O Sc O Sc O O Sc Sc O Sc O O Sc O O O Sc Sc O O O Sc O Sc O O Sc Sc O Sc O O Sc O O O Sc Sc O O O Sc O Sc O O Sc Sc O Sc O O O O O Hf Hf O O Hf Hf O O O O O O Hf Hf O O Hf Hf O O O O O O Hf Hf O O Hf Hf O O O O O O Hf Hf O O Hf Hf O O O O O O Hf Hf O O Hf Hf O O O O O O Hf Hf O O Hf Hf O O O O O O Hf Hf O O Hf Hf O O O O O O Hf Hf O O Hf Hf O O O O O O Hf Hf O O Hf Hf O O O O O O Hf Hf O O Hf Hf O O O", "substrate_atoms": 120, "positions_from_the_learned_potential_A": [[4.63, 2.94, 6.73], [0.31, 6.83, 6.61], [0.88, 1.27, 6.62], [5.25, 0.99, 6.7], [7.33, 1.28, 6.92], [1.64, 5.37, 6.89], [4.83, 7.36, 6.97], [6.53, 3.29, 6.93], [3.57, 4.7, 6.77], [-1.62, 7.32, 7.06], [0.82, 4.05, 8.1], [4.08, 0.16, 8.11], [3.53, 2.27, 8.26], [6.37, 5.71, 8.41], [1.43, 2.04, 8.42], [4.32, 6.02, 8.36], [2.2, 6.37, 8.52], [-1.22, 3.91, 8.72], [-0.64, 1.82, 8.78], [2.02, 0.05, 8.78], [1.65, 4.88, 9.99], [4.86, 7.3, 10.03], [4.85, 0.72, 10.02], [3.78, 4.79, 10.1], [4.06, 2.74, 10.23], [-1.64, 6.75, 10.2], [6.09, 3.16, 10.29], [1.9, 2.85, 10.36], [-0.4, 5.02, 10.36], [6.89, 1.13, 10.45], [-0.67, 7.93, 11.6], [4.06, 6.17, 11.67], [1.9, 5.99, 11.67], [-0.41, 2.16, 11.85], [-1.42, 4.02, 11.92], [4.26, 0.0, 11.92], [6.09, 5.88, 11.99], [1.62, 1.87, 12.17], [3.78, 2.05, 12.17], [6.35, 0.1, 12.24], [-1.22, 6.89, 13.41], [6.09, 3.02, 13.5], [3.78, 5.22, 13.5], [-0.41, 4.89, 13.57], [1.62, 5.31, 13.66], [7.31, 1.29, 13.66], [1.9, 3.25, 13.75], [0.82, 7.31, 13.82], [0.82, 0.73, 13.82], [4.06, 3.16, 13.91], [3.66, 8.03, 15.08], [6.9, 4.16, 15.15], [-2.17, 6.26, 15.15], [3.51, 1.68, 15.33], [4.26, 6.03, 15.4], [1.42, 2.01, 15.4], [-0.67, 2.34, 15.47], [1.62, 7.89, 15.65], [2.17, 5.8, 15.65], [4.86, 4.02, 15.72], [7.31, 0.86, 16.89], [2.02, 3.29, 16.98], [-0.82, 4.74, 16.98], [0.94, 0.77, 17.05], [-1.62, 6.74, 17.14], [4.06, 2.73, 17.14], [0.41, 7.17, 17.23], [4.74, 6.84, 17.3], [5.27, 1.0, 17.3], [1.22, 5.17, 17.39], [5.01, 3.92, 18.56], [1.22, 2.15, 18.63], [7.58, 1.97, 18.63], [2.43, 6.17, 18.81], [4.26, 0.0, 18.88], [-1.42, 4.02, 18.88], [3.25, 1.86, 18.95], [4.46, 5.88, 19.13], [-1.9, 6.07, 19.13], [0.67, 4.12, 19.2], [4.46, 2.87, 20.37], [0.41, 7.04, 20.46], [0.94, 1.2, 20.46], [5.27, 0.87, 20.53], [7.31, 1.29, 20.62], [1.62, 5.31, 20.62], [4.74, 7.27, 20.71], [6.5, 3.29, 20.78], [3.66, 4.74, 20.78], [-1.62, 7.17, 20.87], [0.84, 4.02, 22.03], [4.04, 0.15, 22.09], [3.5, 2.25, 22.09], [6.35, 5.69, 22.27], [1.42, 2.01, 22.33], [4.26, 6.02, 22.38], [2.17, 6.36, 22.44], [-1.19, 3.88, 22.57], [7.86, 1.78, 22.58], [2.01, 0.0, 22.67], [1.66, 4.89, 23.86], [4.86, 7.29, 23.96], [4.77, 0.73, 23.91], [3.77, 4.8, 24.05], [4.06, 2.75, 24.05], [-1.63, 6.71, 24.04], [6.12, 3.14, 24.12], [1.88, 2.83, 24.22], [-0.36, 5.03, 24.21], [6.83, 1.12, 24.26], [-0.79, 7.9, 25.53], [4.11, 6.24, 25.73], [1.9, 5.92, 25.75], [-0.48, 2.01, 25.79], [-1.35, 3.97, 25.77], [4.19, 0.01, 25.88], [6.16, 5.77, 25.79], [1.57, 1.86, 25.99], [3.73, 2.04, 26.02], [6.19, 0.16, 25.97], [-0.24, 7.86, 44.59], [4.61, 7.74, 44.53], [-1.76, 5.9, 44.44], [1.72, 7.95, 44.17], [1.92, 1.81, 44.11], [2.64, 6.12, 44.09], [0.12, 5.11, 43.1], [-0.94, 6.81, 42.77], [2.01, 4.7, 42.71], [1.29, 0.74, 42.42], [0.98, 7.61, 42.37], [5.48, 6.75, 42.35], [2.43, 5.93, 40.91], [-0.88, 5.97, 40.85], [0.98, 3.99, 40.78], [1.64, 1.98, 40.62], [1.78, 7.93, 40.48], [2.68, 0.4, 39.97], [5.79, 7.26, 39.56], [1.82, 4.86, 38.99], [-0.92, 6.82, 38.85], [1.22, 6.83, 38.72], [0.84, 1.77, 38.66], [-0.3, 4.85, 38.64], [-0.51, 8.01, 37.16], [7.57, 0.03, 37.14], [-1.99, 6.09, 37.09], [4.4, 0.05, 36.95], [1.64, 1.98, 36.81], [2.57, 6.53, 36.24], [-0.0, 5.33, 35.85], [-1.13, 6.95, 35.28], [1.81, 4.89, 35.14], [1.11, 0.88, 35.01], [0.72, 7.88, 34.95], [5.27, 6.94, 34.93], [2.21, 6.08, 33.45], [-1.07, 6.14, 33.43], [0.73, 4.16, 33.38], [1.44, 2.14, 33.24], [4.36, 0.05, 33.1], [2.43, 0.54, 32.61], [5.51, 7.34, 32.02], [1.59, 5.0, 31.56], [-1.15, 7.04, 31.43], [1.03, 6.96, 31.34], [0.58, 1.9, 31.25], [-0.61, 5.06, 31.25], [2.18, 0.25, 29.92], [1.17, 4.26, 29.68], [-1.97, 6.23, 29.36], [4.15, 0.13, 29.56], [1.36, 2.1, 29.36], [2.41, 6.53, 29.03], [-0.49, 4.95, 27.55], [-1.49, 6.89, 27.34], [1.57, 5.26, 27.72], [0.96, 0.86, 27.74], [0.53, 7.3, 27.7], [4.94, 7.13, 27.49], [5.44, 3.85, 44.59], [1.77, 3.72, 44.53], [3.93, 1.88, 44.44], [-1.12, 3.93, 44.17], [4.76, 5.83, 44.11], [-0.2, 2.11, 44.09], [5.8, 1.09, 43.1], [4.74, 2.79, 42.77], [7.69, 0.68, 42.71], [4.13, 4.76, 42.42], [6.66, 3.59, 42.37], [2.64, 2.73, 42.35], [-0.41, 1.91, 40.91], [4.81, 1.96, 40.85], [3.82, 8.01, 40.78], [4.48, 5.99, 40.62], [-1.06, 3.92, 40.48], [5.52, 4.42, 39.97], [2.95, 3.24, 39.56], [7.51, 0.84, 38.99], [4.76, 2.8, 38.85], [6.9, 2.81, 38.72], [3.68, 5.79, 38.66], [5.38, 0.83, 38.64], [5.17, 3.99, 37.16], [1.89, 4.05, 37.14], [3.69, 2.07, 37.09], [-1.28, 4.07, 36.95], [4.48, 6.0, 36.81], [-0.27, 2.51, 36.24], [5.68, 1.31, 35.85], [4.55, 2.93, 35.28], [7.49, 0.88, 35.14], [3.95, 4.9, 35.01], [6.41, 3.86, 34.95], [2.43, 2.92, 34.93], [-0.63, 2.07, 33.45], [4.62, 2.12, 33.43], [6.42, 0.14, 33.38], [4.29, 6.16, 33.24], [-1.32, 4.07, 33.1], [5.29, 4.57, 32.57], [2.68, 3.33, 32.05], [7.25, 1.01, 31.54], [4.56, 3.05, 31.37], [6.7, 2.98, 31.3], [3.51, 5.72, 31.2], [5.11, 1.05, 31.19], [5.16, 4.12, 29.61], [7.27, 0.14, 29.72], [3.43, 2.34, 29.58], [-1.29, 4.23, 29.51], [4.39, 6.14, 29.33], [-0.6, 2.5, 28.87], [5.22, 1.16, 28.21], [4.21, 3.01, 27.79], [7.18, 1.08, 27.62], [3.74, 4.99, 27.56], [6.07, 3.21, 27.18], [1.93, 3.21, 27.47]], "relaxed_positions_A": [[4.63, 2.94, 6.73], [0.31, 6.83, 6.61], [0.88, 1.27, 6.62], [5.25, 0.99, 6.7], [7.33, 1.28, 6.92], [1.64, 5.37, 6.89], [4.83, 7.36, 6.97], [6.53, 3.29, 6.93], [3.57, 4.7, 6.77], [-1.62, 7.32, 7.06], [0.82, 4.05, 8.1], [4.08, 0.16, 8.11], [3.53, 2.27, 8.26], [6.37, 5.71, 8.41], [1.43, 2.04, 8.42], [4.32, 6.02, 8.36], [2.2, 6.37, 8.52], [-1.22, 3.91, 8.72], [-0.64, 1.82, 8.78], [2.02, 0.05, 8.78], [1.65, 4.88, 9.99], [4.86, 7.3, 10.03], [4.85, 0.72, 10.02], [3.78, 4.79, 10.1], [4.06, 2.74, 10.23], [-1.64, 6.75, 10.2], [6.09, 3.16, 10.29], [1.9, 2.85, 10.36], [-0.4, 5.02, 10.36], [6.89, 1.13, 10.45], [-0.67, 7.93, 11.6], [4.06, 6.17, 11.67], [1.9, 5.99, 11.67], [-0.41, 2.16, 11.85], [-1.42, 4.02, 11.92], [4.26, 0.0, 11.92], [6.09, 5.88, 11.99], [1.62, 1.87, 12.17], [3.78, 2.05, 12.17], [6.35, 0.1, 12.24], [-1.22, 6.89, 13.41], [6.09, 3.02, 13.5], [3.78, 5.22, 13.5], [-0.41, 4.89, 13.57], [1.62, 5.31, 13.66], [7.31, 1.29, 13.66], [1.9, 3.25, 13.75], [0.82, 7.31, 13.82], [0.82, 0.73, 13.82], [4.06, 3.16, 13.91], [3.66, 8.03, 15.08], [6.9, 4.16, 15.15], [-2.17, 6.26, 15.15], [3.51, 1.68, 15.33], [4.26, 6.03, 15.4], [1.42, 2.01, 15.4], [-0.67, 2.34, 15.47], [1.62, 7.89, 15.65], [2.17, 5.8, 15.65], [4.86, 4.02, 15.72], [7.31, 0.86, 16.89], [2.02, 3.29, 16.98], [-0.82, 4.74, 16.98], [0.94, 0.77, 17.05], [-1.62, 6.74, 17.14], [4.06, 2.73, 17.14], [0.41, 7.17, 17.23], [4.74, 6.84, 17.3], [5.27, 1.0, 17.3], [1.22, 5.17, 17.39], [5.01, 3.92, 18.56], [1.22, 2.15, 18.63], [7.58, 1.97, 18.63], [2.43, 6.17, 18.81], [4.26, 0.0, 18.88], [-1.42, 4.02, 18.88], [3.25, 1.86, 18.95], [4.46, 5.88, 19.13], [-1.9, 6.07, 19.13], [0.67, 4.12, 19.2], [4.46, 2.87, 20.37], [0.41, 7.04, 20.46], [0.94, 1.2, 20.46], [5.27, 0.87, 20.53], [7.31, 1.29, 20.62], [1.62, 5.31, 20.62], [4.74, 7.27, 20.71], [6.5, 3.29, 20.78], [3.66, 4.74, 20.78], [-1.62, 7.17, 20.87], [0.84, 4.02, 22.03], [4.04, 0.15, 22.1], [3.5, 2.25, 22.1], [6.35, 5.69, 22.27], [1.42, 2.01, 22.34], [4.25, 6.02, 22.38], [2.17, 6.36, 22.44], [-1.19, 3.87, 22.58], [7.86, 1.78, 22.59], [2.01, 0.0, 22.67], [1.66, 4.89, 23.86], [4.85, 7.29, 23.97], [4.77, 0.72, 23.92], [3.77, 4.8, 24.05], [4.06, 2.75, 24.07], [-1.64, 6.71, 24.05], [6.12, 3.13, 24.13], [1.88, 2.83, 24.22], [-0.36, 5.03, 24.21], [6.83, 1.12, 24.28], [-0.8, 7.9, 25.53], [4.11, 6.24, 25.74], [1.9, 5.93, 25.75], [-0.48, 2.01, 25.8], [-1.35, 3.97, 25.78], [4.18, -0.01, 25.88], [6.15, 5.76, 25.79], [1.57, 1.86, 26.01], [3.74, 2.03, 26.04], [6.18, 0.17, 26.0], [-0.24, 7.86, 44.59], [4.61, 7.74, 44.53], [-1.75, 5.89, 44.44], [1.72, 7.94, 44.18], [1.92, 1.81, 44.11], [2.64, 6.12, 44.1], [0.12, 5.11, 43.11], [-0.94, 6.81, 42.77], [2.01, 4.69, 42.72], [1.29, 0.74, 42.42], [0.98, 7.61, 42.37], [5.49, 6.75, 42.36], [2.43, 5.93, 40.91], [-0.88, 5.97, 40.86], [0.98, 3.99, 40.78], [1.64, 1.97, 40.63], [1.78, 7.93, 40.48], [2.68, 0.4, 39.98], [5.8, 7.26, 39.57], [1.83, 4.86, 39.0], [-0.92, 6.82, 38.86], [1.22, 6.82, 38.72], [0.84, 1.77, 38.67], [-0.3, 4.84, 38.64], [-0.51, 8.01, 37.17], [7.57, 0.03, 37.14], [-1.99, 6.08, 37.09], [4.4, 0.05, 36.95], [1.64, 1.98, 36.81], [2.58, 6.53, 36.24], [-0.0, 5.33, 35.85], [-1.13, 6.95, 35.29], [1.81, 4.89, 35.15], [1.11, 0.88, 35.01], [0.72, 7.88, 34.96], [5.27, 6.93, 34.93], [2.22, 6.08, 33.46], [-1.06, 6.13, 33.43], [0.73, 4.16, 33.38], [1.45, 2.14, 33.24], [4.37, 0.05, 33.1], [2.44, 0.55, 32.6], [5.52, 7.36, 32.04], [1.59, 5.0, 31.58], [-1.15, 7.03, 31.44], [1.03, 6.96, 31.34], [0.58, 1.95, 31.26], [-0.6, 5.06, 31.26], [2.16, 0.26, 29.94], [1.19, 4.29, 29.68], [-1.96, 6.22, 29.36], [4.13, 0.14, 29.57], [1.35, 2.1, 29.37], [2.43, 6.56, 29.02], [-0.48, 4.96, 27.54], [-1.49, 6.89, 27.34], [1.58, 5.27, 27.74], [0.97, 0.86, 27.75], [0.53, 7.32, 27.71], [4.94, 7.13, 27.49], [5.44, 3.84, 44.59], [1.77, 3.72, 44.53], [3.93, 1.88, 44.44], [-1.12, 3.93, 44.18], [4.77, 5.83, 44.11], [-0.2, 2.1, 44.1], [5.81, 1.09, 43.11], [4.74, 2.79, 42.77], [7.69, 0.68, 42.72], [4.13, 4.76, 42.42], [6.67, 3.59, 42.37], [2.64, 2.73, 42.36], [-0.41, 1.91, 40.91], [4.81, 1.95, 40.86], [3.82, 8.0, 40.78], [4.49, 5.99, 40.63], [-1.06, 3.91, 40.48], [5.52, 4.42, 39.98], [2.96, 3.24, 39.57], [7.51, 0.84, 39.0], [4.77, 2.8, 38.86], [6.9, 2.81, 38.72], [3.68, 5.79, 38.67], [5.38, 0.83, 38.64], [5.17, 3.99, 37.17], [1.89, 4.04, 37.14], [3.69, 2.07, 37.09], [-1.28, 4.07, 36.95], [4.48, 5.99, 36.81], [-0.27, 2.51, 36.24], [5.68, 1.31, 35.85], [4.55, 2.93, 35.29], [7.49, 0.87, 35.15], [3.95, 4.9, 35.01], [6.41, 3.86, 34.96], [2.43, 2.92, 34.93], [-0.63, 2.06, 33.46], [4.62, 2.12, 33.43], [6.42, 0.14, 33.38], [4.29, 6.16, 33.24], [-1.32, 4.07, 33.1], [5.3, 4.58, 32.56], [2.7, 3.35, 32.07], [7.25, 1.02, 31.55], [4.56, 3.03, 31.38], [6.7, 2.98, 31.3], [3.5, 5.76, 31.2], [5.12, 1.04, 31.2], [5.15, 4.13, 29.63], [7.33, 0.16, 29.72], [3.42, 2.34, 29.61], [-1.3, 4.23, 29.52], [4.4, 6.15, 29.34], [-0.59, 2.53, 28.85], [5.24, 1.19, 28.27], [4.21, 3.01, 27.81], [7.18, 1.08, 27.64], [3.74, 5.0, 27.57], [6.06, 3.23, 27.18], [1.94, 3.21, 27.49]], "largest_force_eV_per_A": 0.013}, "notes_on_the_results": {"warnings": ["In the slab of HfO₂, the elements' potentials have shifted from the bulk's by amounts that differ by 0.35 eV, and their mean places its edges.", "Alone, the slab of HfO₂ has rearranged, moving an atom of O by 1.4 Å, much as in the joined cell. Its bare levels are that slab's, and the work is measured against it."]}, "run_times": ["structure search with the learned potential PET-MAD and D3 (240 atoms): 1,619 s on 16 vCPUs (AMD EPYC).", "r²SCAN+rVV10 potentials and edges of a bulk crystal in our DFT code, 2 runs (12 to 40 atoms): 10 s each on 16 vCPUs (Intel Xeon).", "HSE06 band edges of a bulk crystal in our DFT code (40 atoms): 41 s on 60 vCPUs (AMD EPYC).", "HSE06 band edges of a bulk crystal in our DFT code (12 atoms): 11 s on 16 vCPUs (AMD EPYC).", "r²SCAN+rVV10 relaxation of a slab in our DFT code, 7 runs (120 to 240 atoms): 60 to 966 s each on 16 vCPUs (AMD EPYC, Intel Xeon).", "r²SCAN+rVV10 single point of a slab in our DFT code, 3 runs (240 atoms): 384 to 552 s each on 60 vCPUs (AMD EPYC).", "r²SCAN+rVV10 single point of a slab in our DFT code, 4 runs (120 atoms): 97 to 184 s each on 16 vCPUs (AMD EPYC, Intel Xeon)."]}